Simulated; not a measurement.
{"formula": "La2CoGa10", "space_group": "I4/mmm", "property": "orbital make-up of the electronic states", "method": {"name": "r²SCAN, with Löwdin's projections of the states", "program": "our DFT code", "known_error": "In our tests on 61 crystals, our DFT code and VASP agreed within 0.05 eV on a centre and 1 point on a share nine times in ten, but another choice of orbitals often changes a share by 10 to 60% of itself, and typically moves a centre by 0.1 eV, or by 0.3 for an early metal's d and 0.7 for a metal's p."}, "notes": ["Our DFT code projects the states on free atoms' orbitals, made orthogonal by Löwdin's method, and our own script averages over energy, so counts and shares are approximate.", "A shell's centre is the mean energy of the middle 80% of its filled states, over all its element's atoms, and its marks are the means around their 10% and 90% points. Its count includes its share of the bonds, so a formally empty shell has one too.", "Energies are from the Fermi level, and states are counted down to −12 eV, or −17 for La 5d, Ga 4s and Ga 4p. A shell may have gaps between its marks, so its centre is a mean and needn't be a level. Weight in a distant band can pull a mark far out, and the centre too.", "Densities of states are of both spins, and are converged to about 5%, except beside narrow peaks and in dips. Those at the Fermi level are averaged over about 0.1 eV, so beside a steep edge they take in its tail.", "The rest of the states lies in shells that aren't named, such as most elements' outer s, or in no orbital, as between the atoms. Most metals' empty p shells aren't projected on, so their neighbours' counts and shares take in part of that weight.", "The d shell of La is wide enough to take in part of the neighbours' states, so its weight in the filled states and at the Fermi level can be too high.", "The f shell of La is empty in the free atom, so its count is mixed in from other states, and its weight in the filled states and at the Fermi level depends much on the projection."], "structure": {"cell": {"a": 4.297, "c": 26.549}, "sites": [["La", "4e", 0, 0, 0.1413], ["Co", "2a", 0, 0, 0], ["Ga", "4d", 0, 0.5, 0.25], ["Ga", "4e", 0, 0, 0.304], ["Ga", "4e", 0, 0, 0.3961], ["Ga", "8g", 0, 0.5, 0.0472]], "relaxed_in": "r²SCAN", "starting_structure": "a guess, made by putting other elements into another crystal's structure, and relaxing or resizing it with learned potentials"}, "values": {"filled_shells": {"La 5d": {"electrons_per_atom": 2.1, "centre_eV": -2.68, "lower_mark_eV": -7.5, "upper_mark_eV": -0.6}, "La 4f": {"electrons_per_atom": 0.2, "centre_eV": -1.38, "lower_mark_eV": -4.7, "upper_mark_eV": -0.2}, "Co 3d": {"electrons_per_atom": 8.0, "centre_eV": -1.23, "lower_mark_eV": -2.7, "upper_mark_eV": -0.5}, "Ga 4s": {"electrons_per_atom": 1.0, "centre_eV": -6.77, "lower_mark_eV": -10.1, "upper_mark_eV": -2.5}, "Ga 4p": {"electrons_per_atom": 2.1, "centre_eV": -3.61, "lower_mark_eV": -8.5, "upper_mark_eV": -0.8}}, "states_at_the_fermi_level_per_eV_per_atom": 0.28, "mean_states_per_eV_per_atom_in_ranges_from_the_fermi_level": {"−1.5 to 0 eV": 0.61, "−0.3 to 0 eV": 0.35, "0 to 0.3 eV": 0.22, "0 to 1.5 eV": 0.42}, "shares_at_the_fermi_level_percent": {"Ga 4p": 51, "Co 3d": 15, "La 5d": 14, "Ga 4s": 11, "La 4f": 6, "the rest": 3}, "states_at_the_fermi_level_per_eV_per_atom_of_its_element": {"La 5d": 0.25, "La 4f": 0.11, "Co 3d": 0.53, "Ga 4s": 0.04, "Ga 4p": 0.18}}, "ground_state": {"method": "r²SCAN", "program": "our DFT code", "energy_above_hull_meV_per_atom": 0, "magnetic_order": "none"}, "notes_on_the_results": {"notes": ["Within 1.5 eV of the Fermi level the density of states, per eV and atom and averaged over about 0.1 eV, is highest (1.31) at −0.95 eV. It stays above half of that from −1.13 to −0.63 eV. Within 1.5 eV of the Fermi level it is lowest (0.12) at +0.40 eV."]}, "run_times": {"this_property": ["Our DFT code, r²SCAN single point with density of states (13 atoms, 9×9×9 k-mesh, 16×16×16 k-mesh for the density of states): 65 s on 16 vCPUs (AMD EPYC)."]}}